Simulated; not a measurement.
{"material": "P4₁2₁2 TeO₂(101) on Fmmm Cs₂P₃(001)", "family": "junctions of semiconductors and insulators", "design": {"substrate": "Cs2P3", "film": "TeO2", "fit": 1}, "method": "One abrupt interface between two stoichiometric slabs in vacuum, at 0 K, with the film strained to the substrate. Indices are on the axes of each space group's standard setting. Each crystal was relaxed beforehand in r²SCAN+rVV10 in VASP. The learned potential PET-MAD ranked its faces and endings, and with D3 chose the arrangement, and but for magnetic metals and some other magnets set the film's thinning and inner displacements and each slab's far face, which DFT holds as they are. r²SCAN+rVV10 in our DFT code (PAW, 480 eV, dipole correction) relaxed up to 6 Å on each side of the interface, and the same atoms of each slab alone, for up to three pairs of endings. The values are those of the pair with the highest work of separation less the cost of its two cuts, which is the potential's less what the bare slabs gain in DFT. Band edges are those of the unstrained bulk crystals in HSE06, plus any spin–orbit shift from r²SCAN in VASP, lined up by the atoms' potentials in each slab's middle, and followed to the interface along any field there.", "check_against_measurements": {"summary": "The valence offsets were compared with published measurements on 103 pairs, whatever face was measured, and the conduction offsets on 40, many of them derived from measured gaps. They were 0.91 and 0.93 eV off (root mean square). Half of the valence offsets were within 0.38 eV, but 19 missed by over 1 eV, and the worst by 3.9 eV. Sorted afterwards, those with a face that is said to be made neutral by a partly filled plane, or with a warning of a field, did no better than predicting no change, and those with a gap of over 6 eV were about 1.2 eV off. The work and the dipole are unchecked. About a fifth of the library was added after this comparison: most of its magnets, ordered alloys and semimetals, every crystal of over 24 atoms, and those with Pr, Nd or a noble gas.", "properties": {"valence offset": {"bar": "missed, with a mean error in a change of 0.92 eV, against a bar of 0.35 and 1.76 for predicting no change", "least_change_taken_as_resolved": "0.95 eV"}, "conduction offset": {"bar": "missed, with a mean error in a change of 0.70 eV, against a bar of 0.35 and 1.42 for predicting no change", "least_change_taken_as_resolved": "0.95 eV"}}}, "known_limit": "Our DFT code often warns that a k-mesh, which is shifted off Γ, lacks the crystal's symmetry. For 107 bulk crystals with that warning, the HSE06 gaps were within 0.1 eV of VASP's. Its effect on the slabs is untested.", "warnings": ["Nothing tests how far the two crystals would react in time, or whether this interface could be grown. Other faces, endings or oxygen contents can give very different values."], "caution": "Some of these results are doubtful; see the notes after them.", "substrate": {"formula": "Cs2P3", "space_group": "Fmmm", "lattice_lengths_A": [9.42, 9.976, 14.971], "face": "(001)", "cells_in_the_ending": 1, "outer_planes_before_relaxing": "Cs, P at 1.6 Å, P₂ at 2.7 Å (the cut goes through a plane of Cs₂, and leaves it partly filled, with Cs)", "on_the_relaxed_bare_face": "each element's outermost atom lies at a depth of 0.0 Å for Cs and 1.2 Å for P", "hse06_gap_eV": 1.39, "r2scan_rvv10_gap_without_spin_orbit_coupling_eV": 1.02, "spin_orbit_coupling_included": true, "bare_ionisation_energy_eV": 1.56, "bare_electron_affinity_eV": 0.17}, "film": {"formula": "TeO2", "space_group": "P4_12_12", "lattice_lengths_A": [4.776, 4.776, 7.6], "face": "(101)", "cells_in_the_ending": 1, "outer_planes_before_relaxing": "TeO₂, TeO at 0.9 Å, O at 1.2 Å, TeO at 1.7 Å", "on_the_relaxed_bare_face": "each element's outermost atom lies at a depth of 0.0 Å for O and 0.0 Å for Te", "note": "The lattice lengths are the unstrained crystal's, and the bare levels the strained film's.", "hse06_gap_eV": 4.13, "r2scan_rvv10_gap_without_spin_orbit_coupling_eV": 3.46, "spin_orbit_coupling_included": true, "bare_ionisation_energy_eV": 6.85, "bare_electron_affinity_eV": 2.73}, "fit": "2 cells of TeO₂(101) on 2 of Cs₂P₃(001), with [10-1] along [100], in 94.0 Å² and 180 atoms; the film is strained by +5.0% and +4.4% in the plane and −4.5% along its normal", "values": {"valence_offset_eV": -3.5, "conduction_offset_eV": -0.76, "work_of_separation_J_per_m2": 0.34, "shortest_distance_across_A": 2.92, "interface_dipole_eV": 1.8, "alignment": "staggered (type II), with the lower conduction edge in TeO₂ and the higher valence edge in Cs₂P₃"}, "standard_errors": {}, "definitions": {"valence_offset_eV": "The film's valence edge less the substrate's.", "conduction_offset_eV": "The film's conduction edge less the substrate's.", "work_of_separation_J_per_m2": "The energy to part the interface into two relaxed slabs, with the film still strained.", "shortest_distance_across_A": "The shortest distance between an atom of the substrate and one of the film.", "interface_dipole_eV": "How far joining raises the film's levels against the substrate's, from where a common vacuum level puts them."}, "search": ["the learned potential PET-MAD, with D3's dispersion, relaxed 32 placings, and has a work of separation of 0.59 J/m² for this one", "Cs₂P₃ ends, before relaxing and in one cell of its face, in Cs, P at 1.6 Å, P₂ at 2.7 Å (the cut goes through a plane of Cs₂, and leaves it partly filled, with Cs)", "TeO₂ ends, before relaxing and in one cell of its face, in TeO₂, TeO at 0.9 Å, O at 1.2 Å, TeO at 1.7 Å", "TeO₂ is chiral, and the search may have laid it in either hand"], "other_endings": [], "bonding": "shortest distance across 2.92 Å (O–Cs, the film's atom first); contacts within 1.17 times their covalent radii and 0.7 Å of both atoms' shortest: O–Cs 6.4 per nm² at 2.92–3.17 Å", "structure": {"cell_A": [[-6.468, 6.849, 0.0], [-7.253, -6.849, 0.0], [0.0, 0.0, 56.0]], "symbols": "Cs P P P Cs Cs P P P Cs Cs P P P Cs Cs P P P Cs Cs P P P Cs Cs P P P Cs Cs P P P Cs Cs P P P Cs Cs P P P Cs Cs P P P Cs Cs P P P Cs Cs P P P Cs Te O O O Te O O Te O O O Te Te O O O Te O O Te O O O Te Te O O O Te O O Te O O O Te Te O O O Te O O Te O O O Te Te O O O Te O O Te O O O Te Te O O O Te O O Te O O O Te Te O O O Te O O Te O O O Te Te O O O Te O O Te O O O Te Te O O O Te O O Te O O O Te Te O O O Te O O Te O O O Te", "substrate_atoms": 60, "positions_from_the_learned_potential_A": [[-6.66, 3.43, 6.84], [-10.49, -3.42, 8.23], [-4.51, 4.76, 9.3], [-9.22, -4.76, 9.3], [-8.43, -1.41, 10.38], [-5.29, 1.41, 10.39], [-9.2, -4.75, 11.44], [-4.53, 4.75, 11.45], [-10.49, -3.42, 12.54], [-3.43, 0.0, 14.12], [-6.66, 3.42, 14.12], [-6.86, 0.0, 15.71], [-8.52, -5.5, 16.79], [-12.45, -1.35, 16.79], [-4.77, 1.97, 17.87], [-8.95, -1.97, 17.87], [-12.45, -1.35, 18.94], [-8.52, -5.5, 18.94], [-13.72, 0.0, 20.02], [-7.06, -3.42, 21.61], [-10.29, 0.0, 21.61], [-10.49, -3.42, 23.19], [-4.52, 4.73, 24.3], [-1.99, 2.09, 24.3], [-8.38, -1.43, 25.58], [-5.39, 1.38, 25.53], [-2.04, 2.06, 26.43], [-4.49, 4.75, 26.43], [-3.29, 3.38, 27.54], [-6.72, -4.79, 29.05], [-7.06, -3.42, 6.84], [-3.63, -3.42, 8.23], [-4.9, -2.09, 9.3], [-8.82, 2.09, 9.3], [-1.57, -1.41, 10.38], [-12.16, 1.41, 10.39], [-8.8, 2.1, 11.44], [-4.92, -2.1, 11.45], [-3.63, -3.42, 12.54], [-10.29, 0.0, 14.12], [-7.06, -3.42, 14.12], [-7.25, -6.85, 15.71], [-8.13, 1.35, 16.79], [-5.59, -1.35, 16.79], [-5.16, -4.88, 17.87], [-2.09, -1.97, 17.87], [-5.59, -1.35, 18.94], [-8.13, 1.35, 18.94], [-6.86, 0.0, 20.02], [-6.66, 3.42, 21.61], [-3.43, 0.0, 21.61], [-10.09, 3.42, 23.19], [-4.91, -2.11, 24.29], [-8.82, 2.1, 24.29], [-1.56, -1.42, 25.44], [-12.17, 1.39, 25.3], [-8.83, 2.09, 26.42], [-4.95, -2.17, 26.43], [-10.1, 3.41, 27.51], [-6.68, 4.54, 29.42], [-3.15, 2.25, 49.15], [-5.92, -3.32, 49.16], [-10.99, -2.78, 49.14], [-6.03, 5.56, 48.57], [-11.45, -0.83, 48.47], [-8.99, -4.39, 47.92], [-8.21, -1.66, 47.91], [-5.0, -3.98, 47.67], [-12.03, 1.05, 47.7], [-6.81, -3.82, 46.48], [-11.06, -1.37, 46.69], [-8.46, -2.96, 46.49], [-5.24, 4.54, 45.38], [-7.46, -1.49, 45.32], [-6.09, 6.18, 45.09], [-8.42, -5.28, 44.66], [-6.53, -5.45, 44.4], [-11.06, -2.3, 44.14], [-10.19, 0.39, 43.9], [-6.62, -1.73, 43.63], [-6.61, -3.62, 43.39], [-8.69, -1.93, 42.84], [-12.88, 0.63, 42.7], [-10.33, -1.03, 42.66], [-0.62, -0.39, 41.49], [-9.28, 0.39, 41.43], [-1.5, 1.26, 41.26], [-10.25, -3.39, 40.78], [-8.36, -3.52, 40.54], [-12.89, -0.36, 40.27], [-5.56, -4.52, 40.04], [-8.45, 0.21, 39.77], [-8.44, -1.68, 39.53], [-10.52, 0.01, 38.97], [-8.24, -4.28, 38.84], [-12.16, 0.91, 38.8], [-2.46, 1.55, 37.63], [-11.11, 2.33, 37.57], [-3.34, 3.19, 37.4], [-12.08, -1.46, 36.92], [-10.19, -1.58, 36.68], [-8.26, -5.27, 36.41], [-7.39, -2.59, 36.17], [-10.32, 2.14, 35.89], [-10.23, 0.24, 35.64], [-5.87, -4.94, 35.1], [-10.07, -2.36, 34.93], [-7.51, -4.02, 34.95], [-4.17, 3.51, 33.73], [-6.45, -2.49, 33.64], [-5.07, 5.1, 33.35], [-7.5, -6.39, 33.09], [-12.1, 0.31, 32.57], [-9.96, -3.33, 32.43], [-9.22, -0.55, 32.23], [-5.46, -2.75, 32.08], [-5.79, -4.58, 31.75], [-7.73, -2.61, 30.81], [-12.31, -0.3, 30.85], [-9.44, -2.0, 31.05], [-6.77, -1.18, 49.15], [-2.29, 0.11, 49.16], [-7.36, 0.64, 49.14], [-9.65, 2.13, 48.57], [-7.82, 2.6, 48.47], [-5.36, -0.96, 47.92], [-4.59, 1.77, 47.91], [-1.38, -0.55, 47.67], [-8.4, 4.47, 47.7], [-3.19, -0.4, 46.48], [-7.43, 2.06, 46.69], [-4.83, 0.46, 46.49], [-8.86, 1.12, 45.38], [-3.83, 1.94, 45.32], [-9.72, 2.76, 45.09], [-4.8, -1.86, 44.66], [-2.9, -2.03, 44.4], [-7.44, 1.12, 44.14], [-6.57, 3.81, 43.9], [-3.0, 1.69, 43.63], [-2.99, -0.2, 43.39], [-5.07, 1.5, 42.84], [-9.25, 4.06, 42.7], [-6.71, 2.39, 42.66], [-4.25, -3.82, 41.49], [-5.66, 3.82, 41.43], [-5.13, -2.17, 41.26], [-6.62, 0.03, 40.78], [-4.73, -0.09, 40.54], [-9.27, 3.06, 40.27], [-1.93, -1.1, 40.04], [-4.83, 3.63, 39.77], [-4.82, 1.74, 39.53], [-6.9, 3.44, 38.97], [-4.61, -0.85, 38.84], [-8.54, 4.33, 38.8], [-6.08, -1.88, 37.63], [-7.49, 5.76, 37.57], [-6.96, -0.23, 37.4], [-8.45, 1.97, 36.92], [-6.56, 1.85, 36.68], [-4.63, -1.85, 36.41], [-3.76, 0.84, 36.17], [-6.69, 5.56, 35.89], [-6.59, 3.66, 35.62], [-2.25, -1.51, 35.13], [-6.44, 1.04, 34.94], [-3.88, -0.6, 34.95], [-7.89, 0.04, 33.83], [-2.86, 0.85, 33.6], [-8.77, 1.68, 33.63], [-3.81, -3.05, 33.12], [-8.35, 3.6, 32.74], [-6.47, 0.1, 32.47], [-5.4, 2.81, 32.02], [-1.97, 0.52, 31.99], [-2.01, -1.35, 31.72], [-4.07, 0.4, 31.03], [-8.28, 2.8, 31.1], [-5.73, 1.23, 31.06]], "relaxed_positions_A": [[-6.66, 3.43, 6.84], [-10.49, -3.42, 8.23], [-4.51, 4.76, 9.3], [-9.22, -4.76, 9.3], [-8.43, -1.41, 10.38], [-5.29, 1.41, 10.39], [-9.2, -4.75, 11.44], [-4.53, 4.75, 11.45], [-10.49, -3.42, 12.54], [-3.43, 0.0, 14.12], [-6.66, 3.42, 14.12], [-6.86, 0.0, 15.71], [-8.52, -5.5, 16.79], [-12.45, -1.35, 16.79], [-4.77, 1.97, 17.87], [-8.95, -1.97, 17.87], [-12.45, -1.35, 18.94], [-8.52, -5.5, 18.94], [-13.72, 0.0, 20.02], [-7.06, -3.42, 21.61], [-10.29, 0.0, 21.61], [-10.49, -3.42, 23.19], [-4.52, 4.74, 24.32], [-1.99, 2.07, 24.33], [-8.4, -1.44, 25.53], [-5.35, 1.42, 25.51], [-2.01, 2.06, 26.48], [-4.48, 4.79, 26.47], [-3.27, 3.4, 27.6], [-6.58, -4.89, 28.84], [-7.06, -3.42, 6.84], [-3.63, -3.42, 8.23], [-4.9, -2.09, 9.3], [-8.82, 2.09, 9.3], [-1.57, -1.41, 10.38], [-12.16, 1.41, 10.39], [-8.8, 2.1, 11.44], [-4.92, -2.1, 11.45], [-3.63, -3.42, 12.54], [-10.29, 0.0, 14.12], [-7.06, -3.42, 14.12], [-7.25, -6.85, 15.71], [-8.13, 1.35, 16.79], [-5.59, -1.35, 16.79], [-5.16, -4.88, 17.87], [-2.09, -1.97, 17.87], [-5.59, -1.35, 18.94], [-8.13, 1.35, 18.94], [-6.86, 0.0, 20.02], [-6.66, 3.42, 21.61], [-3.43, 0.0, 21.61], [-10.09, 3.42, 23.19], [-4.93, -2.08, 24.29], [-8.77, 2.12, 24.32], [-1.6, -1.43, 25.34], [-12.12, 1.42, 25.21], [-8.83, 2.1, 26.46], [-4.97, -2.13, 26.43], [-10.09, 3.47, 27.52], [-6.85, 4.59, 29.14], [-3.17, 2.24, 49.03], [-5.93, -3.32, 49.03], [-11.01, -2.79, 49.02], [-6.04, 5.55, 48.45], [-11.47, -0.83, 48.34], [-9.01, -4.39, 47.79], [-8.23, -1.66, 47.78], [-5.02, -3.98, 47.55], [-12.04, 1.05, 47.57], [-6.83, -3.82, 46.35], [-11.08, -1.37, 46.57], [-8.48, -2.96, 46.36], [-5.25, 4.54, 45.25], [-7.48, -1.49, 45.19], [-6.11, 6.18, 44.96], [-8.44, -5.28, 44.53], [-6.55, -5.46, 44.28], [-11.08, -2.3, 44.01], [-10.21, 0.38, 43.77], [-6.64, -1.73, 43.5], [-6.63, -3.62, 43.27], [-8.71, -1.93, 42.71], [-12.89, 0.63, 42.57], [-10.35, -1.03, 42.53], [-0.64, -0.4, 41.36], [-9.3, 0.39, 41.31], [-1.52, 1.25, 41.13], [-10.27, -3.4, 40.65], [-8.38, -3.52, 40.42], [-12.91, -0.37, 40.15], [-5.57, -4.53, 39.91], [-8.47, 0.21, 39.64], [-8.46, -1.68, 39.4], [-10.54, 0.01, 38.85], [-8.26, -4.28, 38.71], [-12.18, 0.91, 38.67], [-2.47, 1.54, 37.5], [-11.13, 2.33, 37.44], [-3.35, 3.19, 37.27], [-12.1, -1.46, 36.79], [-10.21, -1.58, 36.55], [-8.27, -5.28, 36.28], [-7.41, -2.59, 36.05], [-10.33, 2.12, 35.76], [-10.27, 0.24, 35.55], [-5.89, -4.94, 35.01], [-10.07, -2.36, 34.83], [-7.5, -4.01, 34.81], [-4.2, 3.48, 33.6], [-6.44, -2.56, 33.54], [-5.11, 5.1, 33.37], [-7.52, -6.41, 32.99], [-12.13, 0.25, 32.48], [-10.02, -3.29, 32.28], [-9.2, -0.56, 32.11], [-5.52, -2.81, 31.93], [-5.8, -4.63, 31.65], [-7.7, -2.68, 30.82], [-12.3, -0.42, 30.8], [-9.4, -2.0, 30.9], [-6.79, -1.18, 49.03], [-2.31, 0.1, 49.03], [-7.38, 0.64, 49.02], [-9.67, 2.13, 48.45], [-7.84, 2.6, 48.34], [-5.38, -0.96, 47.79], [-4.6, 1.77, 47.78], [-1.39, -0.56, 47.55], [-8.42, 4.47, 47.57], [-3.2, -0.4, 46.35], [-7.45, 2.06, 46.57], [-4.85, 0.46, 46.36], [-8.88, 1.12, 45.25], [-3.85, 1.93, 45.19], [-9.74, 2.76, 44.96], [-4.82, -1.86, 44.53], [-2.92, -2.03, 44.28], [-7.45, 1.12, 44.01], [-6.58, 3.81, 43.77], [-3.01, 1.69, 43.5], [-3.0, -0.2, 43.27], [-5.08, 1.5, 42.71], [-9.27, 4.05, 42.57], [-6.72, 2.39, 42.53], [-4.27, -3.82, 41.36], [-5.67, 3.81, 41.31], [-5.15, -2.17, 41.13], [-6.64, 0.03, 40.65], [-4.75, -0.09, 40.42], [-9.28, 3.06, 40.15], [-1.95, -1.1, 39.91], [-4.84, 3.63, 39.64], [-4.84, 1.74, 39.4], [-6.92, 3.43, 38.85], [-4.63, -0.86, 38.71], [-8.56, 4.33, 38.67], [-6.1, -1.88, 37.5], [-7.5, 5.75, 37.44], [-6.98, -0.23, 37.27], [-8.47, 1.97, 36.79], [-6.58, 1.85, 36.55], [-4.65, -1.85, 36.28], [-3.78, 0.84, 36.05], [-6.71, 5.55, 35.76], [-6.62, 3.66, 35.53], [-2.26, -1.52, 35.03], [-6.45, 1.05, 34.84], [-3.88, -0.59, 34.81], [-7.89, 0.03, 33.66], [-2.84, 0.82, 33.54], [-8.77, 1.68, 33.53], [-3.82, -3.06, 32.93], [-8.36, 3.58, 32.62], [-6.5, 0.16, 32.31], [-5.43, 2.83, 32.0], [-2.01, 0.51, 31.89], [-2.03, -1.34, 31.63], [-4.04, 0.47, 31.04], [-8.19, 2.77, 31.01], [-5.69, 1.32, 30.92]], "largest_force_eV_per_A": 0.072}, "notes_on_the_results": {"warnings": ["Cs₂P₃'s bare levels, and so the dipole, are those of its partly filled plane, and may be far from a real surface's. So may the line-up, where the crystals hardly bond.", "The joined cell has next to no gap in r²SCAN, so the offsets depend on how the states there are filled.", "The joined cell has rearranged, moving an atom of Cs in Cs₂P₃ by 1.6 Å, and another search could end elsewhere.", "In the joined cell, through much of the slab of TeO₂, some distances between neighbours have changed by about 0.3 Å beyond any strain, so it may no longer have the structure that is named."]}, "run_times": ["structure search with the learned potential PET-MAD and D3 (180 atoms): 765 s on 16 vCPUs (AMD EPYC).", "r²SCAN+rVV10 potentials and edges of a bulk crystal in our DFT code, 2 runs (10 to 12 atoms): 5 to 7 s each on 16 vCPUs (AMD EPYC).", "HSE06 band edges of a bulk crystal in our DFT code, 2 runs (10 to 12 atoms): 10 to 12 s each on 16 vCPUs (AMD EPYC, Intel Xeon).", "r²SCAN+rVV10 relaxation of a slab in our DFT code, 3 runs (60 to 180 atoms): 56 to 924 s each on 16 vCPUs (AMD EPYC).", "r²SCAN+rVV10 single point of a slab in our DFT code, 3 runs (60 to 180 atoms): 37 to 186 s each on 16 vCPUs (Intel Xeon)."]}